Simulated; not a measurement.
{"formula": "Ca2AgGeSi2", "space_group": "Fmmm", "property": "Bader charges", "method": {"name": "r²SCAN, with Bader's analysis of the density", "program": "our DFT code", "known_error": "In our tests on over 100 crystals, our DFT code's and VASP's mean charges of an element differed by 0.01 e in the median, and by about 0.3 e at most, in perchlorates, where our DFT code's match a calculation with all the electrons."}, "notes": ["A Bader charge is not an oxidation state: in a salt it's usually smaller, and in an alloy it also counts how the atoms share the space.", "Our own script averages the atoms' charges, and gives any maximum of the density on a bond between two like atoms of a non-metal or metalloid to those atoms.", "Electrons between the atoms, as in an electride, count as an atom's unless the density has a maximum there."], "structure": {"cell": {"a": 8.377, "b": 8.659, "c": 14.475}, "sites": [["Ca", "8f", 0.25, 0.25, 0.25], ["Ca", "8h", 0, 0.2462, 0], ["Ag", "8i", 0, 0, 0.3371], ["Ge", "8i", 0, 0, 0.1625], ["Si", "16n", 0.2533, 0, 0.42]], "relaxed_in": "r²SCAN", "starting_structure": "a guess, made by putting other elements into a known structure and scaling its cell"}, "values": {"mean_charges_e": {"Ca": 1.42, "Ag": -0.75, "Ge": -1.0, "Si": -0.54}, "mean_basin_volumes_Å3": {"Ca": 14.4, "Ag": 26.0, "Ge": 27.6, "Si": 24.4}}, "ground_state": {"method": "r²SCAN", "program": "our DFT code", "energy_above_hull_meV_per_atom": 1, "magnetic_order": "none"}, "run_times": {"this_property": ["Our DFT code, r²SCAN single point with Bader charges (12 atoms, 360 k-points): 10 s on 16 vCPUs (AMD EPYC)."]}}